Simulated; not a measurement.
{"material": "Pm-3m PdCu₃(110) on F-43m BN(110)", "family": "metals on semiconductors and insulators", "design": {"substrate": "BN F-43m", "film": "PdCu3", "fit": 1}, "method": "One abrupt interface between two stoichiometric slabs in vacuum, at 0 K, with the film strained to the substrate. Each crystal was relaxed beforehand in r²SCAN+rVV10 in VASP. The learned potential PET-MAD ranked its faces and endings, and with D3 chose the arrangement, and but for a ferromagnet set the film's thinning and inner displacements and each slab's far face, which DFT holds as they are. r²SCAN+rVV10 in our DFT code (PAW, 480 eV, dipole correction) relaxed up to 6 Å on each side of the interface, and the same atoms of each slab alone, for up to three pairs of endings. The values are those of the pair with the highest work of separation less what its two cuts cost in the potential. Band edges are those of the unstrained bulk crystals in HSE06, plus any spin–orbit shift from r²SCAN in VASP, lined up by the atoms' potentials in each slab's middle, and followed to the interface along any field there.", "check_against_measurements": {"summary": "The barriers were compared with published measurements on 249 pairs, whatever face was measured and with a pair's two barriers related by its measured gap, and were 0.45 eV off for electrons and 0.53 for holes (root mean square), with the largest misses on wide gaps. Their differences between two substrates under one metal beat predicting none, though for electrons only narrowly without the gaps of over 5 eV, but those between two metals on one substrate didn't: they were 0.44 eV off against 0.38, though 70% of those measured at 0.2 eV or more had the right sign. The works were compared with those of 62 pairs, mostly from liquid drops on ceramics or glass and then raised by 28% (the median by which the solid metals' calculated surface energies exceed their liquids' measured surface tensions), and were 0.76 J/m² too high on average, most of all on nitrides, SiC and diamond, and their differences were worse than predicting none (1.04 against 0.54 J/m²). The dipole is unchecked. Where two metals' barriers were calculated to differ by 0.65 eV or more, the measured difference was typically a third of that, so a ranking of metals is the calculation's, and may not hold in real contacts. The 25 electron barriers that were calculated at 0.6 eV or less, with 1.5 eV or more for holes, were 0.5 eV too low on average. About a fifth of the library was added after this comparison: most of its magnets, ordered alloys and semimetals, every crystal of over 24 atoms, and those with Pr, Nd or a noble gas. Eleven electron barriers with those metals, seven of them Cr's, were then 0.77 eV off, or 0.43 without Cr on BN, which was 2.2 eV too low. Three more were stopped unfinished.", "properties": {"electron barrier": {"bar": "missed, with an error in a change of substrate of 0.63 eV, against a bar of 0.40 and 1.31 for predicting no change", "least_change_taken_as_resolved": "0.65 eV"}, "hole barrier": {"bar": "missed, with an error in a change of substrate of 0.80 eV, against a bar of 0.40 and 1.71 for predicting no change", "least_change_taken_as_resolved": "0.8 eV"}}, "failed": {"a barrier's change between two metals on one substrate": "an error of 0.44 eV, against a bar of 0.40 and 0.38 for predicting no change", "work of separation": "an error in a change of 1.04 J/m², against a bar of 0.45 and 0.54 for predicting no change"}}, "known_limit": "Against measurements of liquid metals on crystals with a gap, this method's works of separation did worse than predicting no change. They are those of ideal, clean faces, and can be many times the measured ones, above all on diamond, SiC and nitrides. Where a line on other endings gives only their values, their warnings weren't printed. Such an ending may have a field, charge in its bands, next to no gap or rearranged atoms, as about half of those in a test of junctions did. Our DFT code often warns that a k-mesh, which is shifted off Γ, lacks the crystal's symmetry. For 107 bulk crystals with that warning, the HSE06 gaps were within 0.1 eV of VASP's. Its effect on the slabs is untested.", "warnings": ["Nothing tests whether the two crystals would react, or whether this interface could be grown. Other faces, endings or oxygen contents can give very different values."], "substrate": {"formula": "BN", "space_group": "F-43m", "lattice_lengths_A": [3.611, 3.611, 3.611], "face": "(110)", "cells_in_the_ending": 1, "outer_planes_before_relaxing": "BN, BN at 1.3 Å, BN at 2.6 Å", "hse06_gap_eV": 5.79, "spin_orbit_coupling_included": false, "bare_ionisation_energy_eV": 7.97, "bare_electron_affinity_eV": 2.18}, "film": {"formula": "PdCu3", "space_group": "Pm-3m", "lattice_lengths_A": [3.665, 3.665, 3.665], "face": "(110)", "cells_in_the_ending": 1, "outer_planes_before_relaxing": "PdCu, Cu₂ at 1.3 Å, PdCu at 2.6 Å", "bare_work_function_eV": 4.41}, "fit": "1 cell of PdCu₃(110) on 2 of BN(110), with [001] along [001], in 18.4 Å² and 64 atoms; the film is strained by −1.5% and −1.5% in the plane and +1.5% along its normal", "values": {"electron_barrier_eV": 2.9, "hole_barrier_eV": 2.89, "work_of_separation_J_per_m2": 1.87, "shortest_distance_across_A": 2.08, "interface_dipole_eV": -0.67}, "standard_errors": {}, "definitions": {"electron_barrier_eV": "The substrate's conduction edge less the Fermi level.", "hole_barrier_eV": "The Fermi level less the substrate's valence edge.", "work_of_separation_J_per_m2": "The energy to part the interface into two relaxed slabs, with the film still strained.", "shortest_distance_across_A": "The shortest distance between an atom of the substrate and one of the film.", "interface_dipole_eV": "How far joining raises the film's levels against the substrate's, from where a common vacuum level puts them."}, "search": ["the learned potential PET-MAD, with D3's dispersion, relaxed 32 placings of 2 pairs of endings, and has a work of separation of 2.14 J/m² for this one", "BN ends, before relaxing and in one cell of its face, in BN, BN at 1.3 Å, BN at 2.6 Å", "PdCu₃ ends, before relaxing and in one cell of its face, in PdCu, Cu₂ at 1.3 Å, PdCu at 2.6 Å"], "other_endings": ["in the same DFT with PdCu₃ ending in Cu₂, PdCu at 1.3 Å, Cu₂ at 2.6 Å, which ranks 0.29 J/m² behind: electron barrier 2.75 eV, hole barrier 3.04 eV, dipole −0.30 eV and work of separation 1.57 J/m²"], "bonding": "shortest distance across 2.08 Å (Cu–N, the film's atom first); contacts within 1.17 times their covalent radii and 0.7 Å of both atoms' shortest: Cu–N 5.4 per nm² at 2.08 Å, Pd–N 5.4 per nm² at 2.21 Å, Pd–B 10.8 per nm² at 2.48 Å", "structure": {"cell_A": [[0.0, 3.611, 0.0], [-5.106, 0.0, 0.0], [0.0, 0.0, 40.32]], "symbols": "B N B N B N B N B N B N B N B N B N B N B N B N B N B N B N B N B N B N B N B N B N B N Cu Cu Pd Cu Cu Cu Pd Cu Cu Cu Pd Cu Cu Cu Pd Cu Cu Cu Pd Cu", "substrate_atoms": 44, "positions_from_the_learned_potential_A": [[-2.55, 3.42, 7.41], [-1.28, 2.76, 7.19], [-1.28, 1.8, 8.41], [-2.55, 0.92, 8.43], [-2.55, 3.61, 9.75], [-1.28, 2.71, 9.74], [-1.28, 1.81, 11.01], [-2.55, 0.9, 11.01], [-2.55, 3.61, 12.28], [-1.28, 2.71, 12.28], [-1.28, 1.81, 13.56], [-2.55, 0.9, 13.56], [-2.55, 0.0, 14.84], [-1.28, 2.71, 14.84], [-1.28, 1.81, 16.11], [-2.55, 0.9, 16.11], [-2.55, 3.61, 17.37], [-1.28, 2.71, 17.39], [-1.28, 1.81, 18.67], [-2.55, 0.92, 18.67], [-2.56, 3.51, 19.82], [-1.28, 2.75, 19.95], [-0.0, 3.42, 7.41], [-3.83, 2.76, 7.19], [-3.83, 1.8, 8.41], [-0.0, 0.92, 8.43], [-5.11, 3.61, 9.75], [-3.83, 2.71, 9.74], [-3.83, 1.81, 11.01], [-5.11, 0.9, 11.01], [0.0, 3.61, 12.28], [-3.83, 2.71, 12.28], [-3.83, 1.81, 13.56], [-5.11, 0.9, 13.56], [-5.11, 0.0, 14.84], [-3.83, 2.71, 14.84], [-3.83, 1.81, 16.11], [0.0, 0.9, 16.11], [-0.0, 3.61, 17.37], [-3.83, 2.71, 17.38], [-3.83, 1.8, 18.64], [-0.0, 0.92, 18.67], [-5.09, 3.51, 19.82], [-3.83, 2.73, 19.9], [-0.05, 3.1, 33.13], [-2.5, 3.1, 33.13], [-3.83, 1.29, 31.98], [-1.28, 1.29, 31.96], [-2.56, 3.1, 30.62], [-5.1, 3.1, 30.63], [-1.28, 1.29, 29.33], [-3.83, 1.29, 29.34], [-0.0, 3.1, 28.05], [-2.56, 3.1, 28.05], [-3.83, 1.29, 26.73], [-1.28, 1.29, 26.73], [-2.55, 3.1, 25.45], [-0.01, 3.1, 25.45], [-1.28, 1.3, 24.12], [-3.83, 1.3, 24.14], [-5.09, 3.12, 22.88], [-2.58, 3.12, 22.88], [-3.83, 1.24, 21.51], [-1.28, 1.4, 21.54]], "relaxed_positions_A": [[-2.55, 3.42, 7.41], [-1.28, 2.76, 7.19], [-1.28, 1.8, 8.41], [-2.55, 0.92, 8.43], [-2.55, 3.61, 9.75], [-1.28, 2.71, 9.74], [-1.28, 1.81, 11.01], [-2.55, 0.9, 11.01], [-2.55, 3.61, 12.28], [-1.28, 2.71, 12.28], [-1.28, 1.81, 13.56], [-2.55, 0.9, 13.56], [-2.55, 0.0, 14.84], [-1.28, 2.71, 14.84], [-1.28, 1.81, 16.11], [-2.55, 0.9, 16.11], [-2.55, 3.61, 17.38], [-1.28, 2.71, 17.39], [-1.28, 1.81, 18.69], [-2.55, 0.91, 18.68], [-2.56, 3.52, 19.86], [-1.28, 2.74, 19.95], [-0.0, 3.42, 7.41], [-3.83, 2.76, 7.19], [-3.83, 1.8, 8.41], [-0.0, 0.92, 8.43], [-5.11, 3.61, 9.75], [-3.83, 2.71, 9.74], [-3.83, 1.81, 11.01], [-5.11, 0.9, 11.01], [0.0, 3.61, 12.28], [-3.83, 2.71, 12.28], [-3.83, 1.81, 13.56], [-5.11, 0.9, 13.56], [-5.11, 0.0, 14.84], [-3.83, 2.71, 14.84], [-3.83, 1.81, 16.11], [0.0, 0.9, 16.11], [-0.0, 3.61, 17.38], [-3.83, 2.71, 17.38], [-3.83, 1.79, 18.67], [-0.0, 0.91, 18.68], [-5.09, 3.52, 19.86], [-3.83, 2.72, 19.9], [-0.05, 3.1, 33.2], [-2.5, 3.1, 33.2], [-3.83, 1.3, 32.06], [-1.27, 1.3, 32.04], [-2.56, 3.11, 30.7], [-5.1, 3.11, 30.7], [-1.27, 1.3, 29.4], [-3.83, 1.3, 29.41], [-0.0, 3.11, 28.12], [-2.55, 3.11, 28.12], [-3.83, 1.3, 26.8], [-1.28, 1.3, 26.8], [-2.55, 3.1, 25.51], [-0.01, 3.1, 25.51], [-1.28, 1.3, 24.17], [-3.83, 1.29, 24.19], [-5.08, 3.12, 22.92], [-2.58, 3.12, 22.92], [-3.83, 1.23, 21.53], [-1.28, 1.45, 21.58]], "largest_force_eV_per_A": 0.05}, "run_times": ["structure search with the learned potential PET-MAD and D3 (64 atoms): 174 s on 16 vCPUs (AMD EPYC).", "r²SCAN+rVV10 potentials and edges of a bulk crystal in our DFT code (2 atoms): 5 s on 16 vCPUs (AMD EPYC).", "HSE06 band edges of a bulk crystal in our DFT code (2 atoms): 6 s on 16 vCPUs (AMD EPYC).", "r²SCAN+rVV10 relaxation of a slab in our DFT code, 5 runs (20 to 64 atoms): 30 to 222 s each on 16 vCPUs (AMD EPYC).", "r²SCAN+rVV10 single point of a slab in our DFT code, 5 runs (20 to 64 atoms): 19 to 94 s each on 16 vCPUs (AMD EPYC, Intel Xeon)."]}